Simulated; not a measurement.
{"material": "Fm-3m PbSe(111) on R-3c Fe₂O₃(0001)", "family": "junctions of semiconductors and insulators", "design": {"substrate": "Fe2O3", "film": "PbSe", "fit": 1}, "method": "One abrupt interface between two stoichiometric slabs in vacuum, at 0 K, with the film strained to the substrate. Indices are on the axes of each space group's standard setting. Each crystal was relaxed beforehand in r²SCAN+rVV10 in VASP. The learned potential PET-MAD ranked its faces and endings, and with D3 chose the arrangement, and but for magnetic metals and some other magnets set the film's thinning and inner displacements and each slab's far face, which DFT holds as they are. r²SCAN+rVV10 in our DFT code (PAW, 480 eV, dipole correction) relaxed up to 6 Å on each side of the interface, and the same atoms of each slab alone, for up to three pairs of endings. The values are those of the pair with the highest work of separation less the cost of its two cuts, which is the potential's less what the bare slabs gain in DFT. Band edges are those of the unstrained bulk crystals in HSE06, plus any spin–orbit shift, lined up by the atoms' potentials in each slab's middle, and followed to the interface along any field there. The spin–orbit shifts of PbSe are HSE06's own, on that build. They're how far the whole zone's edges move, against the mean potential, when the coupling is turned on.", "check_against_measurements": {"summary": "The valence offsets were compared with published measurements on 103 pairs, whatever face was measured, and the conduction offsets on 40, many of them derived from measured gaps. They were 0.91 and 0.93 eV off (root mean square). Half of the valence offsets were within 0.38 eV, but 19 missed by over 1 eV, and the worst by 3.9 eV. Sorted afterwards, those with a face that is said to be made neutral by a partly filled plane, or with a warning of a field, did no better than predicting no change, and those with a gap of over 6 eV were about 1.2 eV off. The work and the dipole are unchecked. About a fifth of the library was added after this comparison: most of its magnets, ordered alloys and semimetals, every crystal of over 24 atoms, and those with Pr, Nd or a noble gas.", "properties": {"valence offset": {"bar": "missed, with a mean error in a change of 0.92 eV, against a bar of 0.35 and 1.76 for predicting no change", "least_change_taken_as_resolved": "0.95 eV"}, "conduction offset": {"bar": "missed, with a mean error in a change of 0.70 eV, against a bar of 0.35 and 1.42 for predicting no change", "least_change_taken_as_resolved": "0.95 eV"}}}, "known_limit": "Our DFT code often warns that a k-mesh, which is shifted off Γ, lacks the crystal's symmetry. For 107 bulk crystals with that warning, the HSE06 gaps were within 0.1 eV of VASP's. Its effect on the slabs is untested.", "warnings": ["HSE06 can miss a magnet's gap by over 1 eV. It makes those of iron(III)'s and chromium(III)'s oxides too wide, and those of manganese(II)'s compounds too narrow.", "Nothing tests how far the two crystals would react in time, or whether this interface could be grown. Other faces, endings or oxygen contents can give very different values."], "caution": "Some of these results are doubtful; see the notes after them.", "substrate": {"formula": "Fe2O3", "space_group": "R-3c", "lattice_lengths_A": [4.993, 4.993, 13.698], "face": "(0001)", "cells_in_the_ending": 1, "outer_planes_before_relaxing": "Fe, O₃ at 0.8 Å, Fe at 1.7 Å, Fe at 2.3 Å", "on_the_relaxed_bare_face": "each element's outermost atom lies at a depth of 0.0 Å for Fe and 0.3 Å for O", "space_group_note": "The group is that without the spins. The cell was relaxed in a magnetic order of lower symmetry.", "hse06_gap_eV": 3.42, "r2scan_rvv10_gap_without_spin_orbit_coupling_eV": 1.54, "spin_orbit_coupling_included": false, "bare_ionisation_energy_eV": 5.96, "bare_electron_affinity_eV": 2.54}, "film": {"formula": "PbSe", "space_group": "Fm-3m", "lattice_lengths_A": [6.145, 6.145, 6.145], "face": "(111)", "cells_in_the_ending": 2, "outer_planes_before_relaxing": "Pb, Se₂ at 1.8 Å", "on_the_relaxed_bare_face": "each element's outermost atom lies at a depth of 0.0 Å for Pb and 1.3 Å for Se", "note": "The lattice lengths are the unstrained crystal's, and the bare levels the strained film's.", "hse06_gap_eV": 0.15, "r2scan_rvv10_gap_without_spin_orbit_coupling_eV": 0.57, "spin_orbit_coupling_included": true, "bare_ionisation_energy_eV": 4.07, "bare_electron_affinity_eV": 3.92}, "fit": "4 cells of PbSe(111) on 3 of Fe₂O₃(0001), with [01-1] along [10-10], in 64.8 Å² and 206 atoms; the film is strained by −0.5% and −0.5% in the plane and +0.7% along its normal", "values": {"valence_offset_eV": 2.56, "conduction_offset_eV": -0.71, "work_of_separation_J_per_m2": 0.88, "shortest_distance_across_A": 2.41, "interface_dipole_eV": 0.67, "alignment": "straddling (type I), with the lower conduction edge in PbSe and the higher valence edge in PbSe"}, "standard_errors": {"valence_offset_eV": 0.2, "conduction_offset_eV": 0.2, "interface_dipole_eV": 0.2}, "definitions": {"valence_offset_eV": "The film's valence edge less the substrate's.", "conduction_offset_eV": "The film's conduction edge less the substrate's.", "work_of_separation_J_per_m2": "The energy to part the interface into two relaxed slabs, with the film still strained.", "shortest_distance_across_A": "The shortest distance between an atom of the substrate and one of the film.", "interface_dipole_eV": "How far joining raises the film's levels against the substrate's, from where a common vacuum level puts them.", "standard_errors": "Rough allowances for tied endings, a field in a slab, charge in r²SCAN's bands or a semimetal's gap on the k-mesh. They aren't statistical, and leave out the method's own error."}, "search": ["the learned potential PET-MAD, with D3's dispersion, relaxed 32 placings, and has a work of separation of 0.86 J/m² for this one", "Fe₂O₃ ends, before relaxing and in one cell of its face, in Fe, O₃ at 0.8 Å, Fe at 1.7 Å, Fe at 2.3 Å", "PbSe(111) is made neutral by a partly filled outer plane, and ends, before relaxing and in 2 cells of its face, in Pb, Se₂ at 1.8 Å", "the potential has no spin, and was given Ga in place of Fe"], "other_endings": [], "bonding": "shortest distance across 2.41 Å (Se–Fe, the film's atom first); contacts within 1.17 times their covalent radii and 0.7 Å of both atoms' shortest: Se–Fe 3.1 per nm² at 2.41–2.42 Å, Pb–O 3.1 per nm² at 2.42–2.45 Å", "magnetism": ["bulk Fe₂O₃ is antiferromagnetic, with 3.9 µB on Fe, which came lowest from 10 collinear starts in VASP's r²SCAN before it was relaxed, by 102 meV for each magnetic atom; longer and non-collinear orders weren't tried, and the real crystal's may differ", "in our DFT code's spheres, which differ from VASP's, its magnetic atoms nearest the interface have 3.4 µB on Fe, against 3.3 µB on Fe at the bare face; inside the slab they have 3.7 µB on Fe", "Fe₂O₃'s cells are counted as magnetic ones, and its slab's moments needn't cancel", "with spins started as in the bulk, the joined cell has −0.1 µB, and its parts 0.0"], "moments_of_the_structures_atoms_bohr_magnetons": [3.32, -0.02, -0.02, -0.02, -3.63, -3.76, 0.04, 0.04, 0.04, 3.68, 3.69, -0.0, -0.0, -0.0, -3.68, -3.69, 0.0, 0.0, 0.0, 3.69, 3.69, -0.0, -0.0, -0.0, -3.69, -3.69, 0.0, 0.0, 0.0, 3.69, 3.69, -0.0, -0.0, -0.01, -3.69, -3.69, 0.02, 0.01, 0.01, 3.69, 3.67, 0.02, 0.04, 0.03, -3.72, -3.63, -0.02, -0.04, -0.05, 3.37, 3.32, -0.02, -0.02, -0.02, -3.63, -3.76, 0.04, 0.04, 0.04, 3.68, 3.69, -0.0, -0.0, -0.0, -3.68, -3.69, 0.0, 0.0, 0.0, 3.69, 3.69, -0.0, -0.0, -0.0, -3.69, -3.69, 0.0, 0.0, 0.0, 3.69, 3.69, -0.01, -0.0, -0.0, -3.69, -3.69, 0.0, 0.0, -0.0, 3.68, 3.69, 0.03, 0.05, 0.0, -3.77, -3.63, -0.08, -0.01, -0.06, 3.37, 3.32, -0.02, -0.02, -0.02, -3.63, -3.76, 0.04, 0.04, 0.04, 3.68, 3.69, -0.0, -0.0, -0.0, -3.68, -3.69, 0.0, 0.0, 0.0, 3.69, 3.69, -0.0, -0.0, -0.0, -3.69, -3.69, 0.0, 0.0, 0.0, 3.69, 3.69, -0.0, -0.01, -0.0, -3.68, -3.69, 0.01, 0.0, 0.01, 3.68, 3.69, 0.07, 0.0, 0.09, -3.72, -3.61, -0.04, -0.06, -0.02, 3.47, -0.0, -0.0, -0.0, -0.0, -0.0, -0.0, -0.0, -0.0, -0.0, -0.0, -0.0, 0.0, 0.0, 0.0, -0.0, 0.0, 0.0, 0.0, 0.0, 0.0, 0.0, 0.01, 0.01, 0.01, 0.01, 0.07, 0.0, -0.0, 0.0, -0.0, -0.0, 0.0, -0.0, -0.0, -0.0, 0.0, -0.0, -0.0, -0.0, -0.0, 0.0, 0.0, -0.0, 0.0, 0.0, 0.0, 0.0, 0.0, 0.0, -0.0, 0.0, 0.0, 0.0, -0.01, 0.08, 0.0], "structure": {"cell_A": [[0.0, 8.647, 0.0], [-7.489, -4.324, 0.0], [0.0, 0.0, 60.48]], "symbols": "Fe O O O Fe Fe O O O Fe Fe O O O Fe Fe O O O Fe Fe O O O Fe Fe O O O Fe Fe O O O Fe Fe O O O Fe Fe O O O Fe Fe O O O Fe Fe O O O Fe Fe O O O Fe Fe O O O Fe Fe O O O Fe Fe O O O Fe Fe O O O Fe Fe O O O Fe Fe O O O Fe Fe O O O Fe Fe O O O Fe Fe O O O Fe Fe O O O Fe Fe O O O Fe Fe O O O Fe Fe O O O Fe Fe O O O Fe Fe O O O Fe Fe O O O Fe Fe O O O Fe Fe O O O Fe Pb Se Se Pb Pb Se Se Pb Pb Se Se Pb Pb Se Se Pb Pb Se Se Pb Pb Se Se Pb Pb Se Se Pb Pb Se Se Pb Pb Se Se Pb Pb Se Se Pb Pb Se Se Pb Pb Se Se Pb Pb Se Se Pb Pb Se Se Pb", "substrate_atoms": 150, "positions_from_the_learned_potential_A": [[-4.99, 0.0, 6.72], [-1.67, 2.76, 6.84], [-4.05, 1.5, 6.84], [-1.77, 0.06, 6.84], [-4.99, 2.88, 7.72], [-2.5, 1.44, 8.08], [-5.77, 1.54, 9.08], [-3.45, 2.88, 9.08], [-5.76, 4.22, 9.08], [-2.5, 4.32, 9.94], [-4.99, 2.88, 10.49], [-4.23, 1.33, 11.32], [-1.53, 0.0, 11.32], [-6.72, 3.0, 11.32], [-2.5, 1.44, 12.16], [-4.99, 0.0, 12.77], [-3.26, 0.11, 13.61], [-0.96, 1.44, 13.61], [-3.26, 2.77, 13.61], [-4.99, 2.88, 14.44], [-2.5, 1.44, 15.05], [-4.23, 4.21, 15.89], [-6.53, 2.88, 15.89], [-4.23, 1.55, 15.89], [-2.5, 4.32, 16.72], [-4.99, 2.88, 17.34], [-3.26, 3.0, 18.17], [-3.46, 0.0, 18.17], [-5.76, 1.33, 18.17], [-2.5, 1.44, 19.01], [-4.99, 0.0, 19.62], [-1.73, 2.77, 20.46], [-4.03, 1.44, 20.46], [-1.73, 0.11, 20.46], [-4.99, 2.88, 21.29], [-2.5, 1.44, 21.9], [-5.76, 1.55, 22.74], [-3.46, 2.88, 22.74], [-5.76, 4.21, 22.74], [-2.5, 4.31, 23.57], [-4.99, 2.89, 24.14], [-4.24, 1.29, 24.97], [-1.58, -0.02, 25.02], [-6.74, 2.98, 24.95], [-2.52, 1.45, 25.88], [-5.06, 0.02, 26.36], [-3.33, 0.1, 27.22], [-0.93, 1.39, 27.25], [-3.22, 2.73, 27.27], [-4.98, 2.88, 27.83], [-7.49, -4.32, 6.72], [-4.16, -1.56, 6.84], [-6.55, -2.82, 6.84], [-4.26, 4.39, 6.84], [-7.49, -1.44, 7.72], [-4.99, -2.88, 8.08], [-0.77, 1.54, 9.08], [-5.94, -1.44, 9.08], [-0.77, 4.22, 9.08], [-4.99, -0.0, 9.94], [-0.0, 2.88, 10.49], [-6.72, -3.0, 11.32], [-4.03, 4.32, 11.32], [-1.73, 3.0, 11.32], [-4.99, -2.88, 12.16], [-7.49, -4.32, 12.77], [-5.76, 4.44, 13.61], [-3.46, 5.76, 13.61], [-5.76, -1.55, 13.61], [-0.0, 2.88, 14.44], [-4.99, -2.88, 15.05], [-6.72, -0.11, 15.89], [-1.53, 2.88, 15.89], [-6.72, -2.77, 15.89], [-4.99, -0.0, 16.72], [-7.49, -1.44, 17.34], [-5.76, -1.33, 18.17], [-5.95, 4.32, 18.17], [-0.77, 1.33, 18.17], [-4.99, -2.88, 19.01], [-7.49, -4.32, 19.62], [-4.23, -1.55, 20.46], [-6.53, -2.88, 20.46], [-4.23, 4.44, 20.46], [-0.0, 2.88, 21.29], [-4.99, -2.88, 21.9], [-0.77, 1.55, 22.74], [-5.95, -1.44, 22.74], [-0.77, 4.21, 22.74], [-5.01, 0.03, 23.52], [-7.48, -1.47, 24.13], [-6.71, -3.02, 25.0], [-4.02, 4.29, 25.0], [-1.73, 2.98, 24.99], [-5.01, 5.67, 26.07], [-7.48, 4.32, 26.33], [-5.85, 4.37, 27.27], [-3.41, 5.59, 27.28], [-5.72, -1.52, 27.19], [-7.41, -1.47, 27.81], [-2.5, 4.32, 6.72], [-6.66, 2.76, 6.84], [-1.56, 5.82, 6.84], [-6.76, 0.06, 6.84], [-2.5, 7.21, 7.72], [-0.0, 5.76, 8.08], [-3.27, 5.87, 9.08], [-0.95, 7.2, 9.08], [-3.27, -0.1, 9.08], [-0.0, 8.65, 9.94], [-2.5, -1.44, 10.49], [-1.73, 5.65, 11.32], [-6.53, 0.0, 11.32], [-4.23, -1.33, 11.32], [-0.0, 5.76, 12.16], [-2.5, 4.32, 12.77], [-0.77, 4.44, 13.61], [-5.95, 1.44, 13.61], [-0.77, 7.09, 13.61], [-2.5, -1.44, 14.44], [-7.49, 1.44, 15.05], [-1.73, -0.11, 15.89], [-4.03, -1.44, 15.89], [-1.73, 5.88, 15.89], [-0.0, -0.0, 16.72], [-2.5, -1.44, 17.34], [-0.77, 7.32, 18.17], [-0.96, 4.32, 18.17], [-3.26, 5.65, 18.17], [-0.0, 5.76, 19.01], [-2.5, 4.32, 19.62], [-6.72, 2.77, 20.46], [-1.53, 5.76, 20.46], [-6.72, 0.11, 20.46], [-2.5, -1.44, 21.29], [-7.49, 1.44, 21.9], [-3.26, 5.88, 22.74], [-0.96, 7.21, 22.74], [-3.26, -0.11, 22.74], [-7.47, 4.33, 23.55], [-2.48, 7.2, 24.01], [-1.73, 5.68, 25.02], [-6.49, -0.02, 24.94], [-4.04, -1.42, 25.18], [-7.47, 1.42, 25.86], [-2.48, 4.23, 26.38], [-0.77, 4.41, 27.18], [-6.0, 1.43, 27.22], [-0.85, 7.14, 27.15], [-2.64, 7.12, 26.73], [-5.4, -0.11, 53.76], [-4.25, 1.88, 52.25], [-4.17, -2.31, 52.39], [-6.71, -2.38, 50.43], [-2.94, -0.18, 50.57], [-5.5, -0.28, 48.66], [-1.7, 1.98, 48.74], [-4.22, 1.93, 46.91], [-4.22, -2.39, 46.91], [-6.72, -2.39, 45.13], [-2.97, -0.23, 45.13], [-5.47, -0.23, 43.34], [-1.73, 1.93, 43.34], [-4.22, 1.93, 41.56], [-4.22, -2.39, 41.56], [-6.72, -2.39, 39.77], [-2.97, -0.23, 39.77], [-5.47, -0.23, 37.99], [-1.73, 1.93, 37.99], [-4.22, 1.93, 36.2], [-4.22, -2.39, 36.2], [-6.74, -2.33, 34.27], [-2.99, -0.28, 34.36], [-5.49, -0.48, 32.12], [-1.65, 1.81, 32.76], [-4.94, 2.22, 30.17], [-3.99, 6.26, 30.84], [-2.39, 1.04, 29.18], [-1.66, 6.37, 53.76], [-0.51, -0.28, 52.25], [-0.43, 4.18, 52.39], [-2.96, 4.11, 50.43], [-6.69, 1.98, 50.57], [-1.75, 6.21, 48.66], [-5.44, 4.14, 48.74], [-0.48, -0.23, 46.91], [-0.48, 4.09, 46.91], [-2.97, 4.09, 45.13], [-6.72, 1.93, 45.13], [-1.73, 6.25, 43.34], [-5.47, 4.09, 43.34], [-0.48, -0.23, 41.56], [-0.48, 4.09, 41.56], [-2.97, 4.09, 39.77], [-6.72, 1.93, 39.77], [-1.73, 6.25, 37.99], [-5.47, 4.09, 37.99], [-0.48, -0.23, 36.2], [-0.48, 4.09, 36.2], [-3.0, 4.08, 34.61], [-6.69, 1.98, 34.6], [-1.8, 6.28, 32.73], [-5.37, 4.16, 32.4], [-0.5, 8.35, 31.2], [-0.29, 3.18, 30.19], [-0.31, 5.92, 29.18]], "relaxed_positions_A": [[-4.99, 0.0, 6.72], [-1.67, 2.76, 6.84], [-4.05, 1.5, 6.84], [-1.77, 0.06, 6.84], [-4.99, 2.88, 7.72], [-2.5, 1.44, 8.08], [-5.77, 1.54, 9.08], [-3.45, 2.88, 9.08], [-5.76, 4.22, 9.08], [-2.5, 4.32, 9.94], [-4.99, 2.88, 10.49], [-4.23, 1.33, 11.32], [-1.53, 0.0, 11.32], [-6.72, 3.0, 11.32], [-2.5, 1.44, 12.16], [-4.99, 0.0, 12.77], [-3.26, 0.11, 13.61], [-0.96, 1.44, 13.61], [-3.26, 2.77, 13.61], [-4.99, 2.88, 14.44], [-2.5, 1.44, 15.05], [-4.23, 4.21, 15.89], [-6.53, 2.88, 15.89], [-4.23, 1.55, 15.89], [-2.5, 4.32, 16.72], [-4.99, 2.88, 17.34], [-3.26, 3.0, 18.17], [-3.46, 0.0, 18.17], [-5.76, 1.33, 18.17], [-2.5, 1.44, 19.01], [-4.99, 0.0, 19.62], [-1.73, 2.77, 20.46], [-4.03, 1.44, 20.46], [-1.73, 0.11, 20.46], [-4.99, 2.88, 21.29], [-2.5, 1.44, 21.9], [-5.76, 1.55, 22.74], [-3.46, 2.88, 22.74], [-5.76, 4.21, 22.74], [-2.5, 4.31, 23.59], [-4.99, 2.89, 24.19], [-4.22, 1.32, 25.01], [-1.6, -0.03, 25.07], [-6.73, 2.98, 25.0], [-2.52, 1.46, 25.94], [-5.05, 0.01, 26.46], [-3.33, 0.09, 27.29], [-0.92, 1.41, 27.33], [-3.26, 2.75, 27.35], [-4.99, 2.87, 27.98], [-7.49, -4.32, 6.72], [-4.16, -1.56, 6.84], [-6.55, -2.82, 6.84], [-4.26, 4.39, 6.84], [-7.49, -1.44, 7.72], [-4.99, -2.88, 8.08], [-0.77, 1.54, 9.08], [-5.94, -1.44, 9.08], [-0.77, 4.22, 9.08], [-4.99, -0.0, 9.94], [-0.0, 2.88, 10.49], [-6.72, -3.0, 11.32], [-4.03, 4.32, 11.32], [-1.73, 3.0, 11.32], [-4.99, -2.88, 12.16], [-7.49, -4.32, 12.77], [-5.76, 4.44, 13.61], [-3.46, 5.76, 13.61], [-5.76, -1.55, 13.61], [0.0, 2.88, 14.44], [-4.99, -2.88, 15.05], [-6.72, -0.11, 15.89], [-1.53, 2.88, 15.89], [-6.72, -2.77, 15.89], [-4.99, 0.0, 16.72], [-7.49, -1.44, 17.34], [-5.76, -1.33, 18.17], [-5.95, 4.32, 18.17], [-0.77, 1.33, 18.17], [-4.99, -2.88, 19.01], [-7.49, -4.32, 19.62], [-4.23, -1.55, 20.46], [-6.53, -2.88, 20.46], [-4.23, 4.44, 20.46], [0.0, 2.88, 21.29], [-4.99, -2.88, 21.9], [-0.77, 1.55, 22.74], [-5.95, -1.44, 22.74], [-0.77, 4.21, 22.74], [-5.0, 0.02, 23.58], [-7.48, -1.47, 24.18], [-6.71, -3.01, 25.04], [-4.03, 4.31, 25.04], [-1.73, 2.98, 25.02], [-5.02, 5.69, 26.08], [-7.46, 4.34, 26.44], [-5.81, 4.36, 27.33], [-3.42, 5.63, 27.33], [-5.76, -1.52, 27.27], [-7.44, -1.45, 27.95], [-2.5, 4.32, 6.72], [-6.66, 2.76, 6.84], [-1.56, 5.82, 6.84], [-6.76, 0.06, 6.84], [-2.5, 7.21, 7.72], [-0.0, 5.76, 8.08], [-3.27, 5.87, 9.08], [-0.95, 7.2, 9.08], [-3.27, -0.1, 9.08], [-0.0, 8.65, 9.94], [-2.5, -1.44, 10.49], [-1.73, 5.65, 11.32], [-6.53, 0.0, 11.32], [-4.23, -1.33, 11.32], [0.0, 5.76, 12.16], [-2.5, 4.32, 12.77], [-0.77, 4.44, 13.61], [-5.95, 1.44, 13.61], [-0.77, 7.09, 13.61], [-2.5, -1.44, 14.44], [-7.49, 1.44, 15.05], [-1.73, -0.11, 15.89], [-4.03, -1.44, 15.89], [-1.73, 5.88, 15.89], [0.0, 0.0, 16.72], [-2.5, -1.44, 17.34], [-0.77, 7.32, 18.17], [-0.96, 4.32, 18.17], [-3.26, 5.65, 18.17], [0.0, 5.76, 19.01], [-2.5, 4.32, 19.62], [-6.72, 2.77, 20.46], [-1.53, 5.76, 20.46], [-6.72, 0.11, 20.46], [-2.5, -1.44, 21.29], [-7.49, 1.44, 21.9], [-3.26, 5.88, 22.74], [-0.96, 7.21, 22.74], [-3.26, -0.11, 22.74], [-7.47, 4.32, 23.59], [-2.5, 7.21, 24.06], [-1.73, 5.73, 25.07], [-6.51, -0.01, 25.0], [-4.12, -1.4, 25.13], [-7.45, 1.42, 25.92], [-2.49, 4.24, 26.47], [-0.77, 4.4, 27.27], [-5.96, 1.45, 27.28], [-0.8, 7.15, 27.26], [-2.58, 7.13, 26.77], [-5.4, -0.13, 53.79], [-4.26, 1.86, 52.27], [-4.17, -2.33, 52.41], [-6.71, -2.4, 50.46], [-2.95, -0.2, 50.59], [-5.5, -0.3, 48.68], [-1.7, 1.96, 48.76], [-4.22, 1.91, 46.94], [-4.22, -2.41, 46.94], [-6.72, -2.41, 45.15], [-2.98, -0.25, 45.15], [-5.47, -0.25, 43.37], [-1.73, 1.91, 43.37], [-4.22, 1.91, 41.58], [-4.22, -2.41, 41.58], [-6.72, -2.41, 39.79], [-2.98, -0.25, 39.79], [-5.47, -0.25, 38.01], [-1.73, 1.91, 38.01], [-4.22, 1.91, 36.22], [-4.22, -2.41, 36.22], [-6.74, -2.34, 34.27], [-3.03, -0.29, 34.33], [-5.45, -0.47, 32.25], [-1.69, 1.85, 32.82], [-4.97, 2.14, 30.29], [-3.99, 6.27, 30.85], [-2.38, 1.04, 29.3], [-1.66, 6.36, 53.79], [-0.51, -0.3, 52.27], [-0.43, 4.16, 52.41], [-2.97, 4.09, 50.46], [-6.69, 1.96, 50.59], [-1.75, 6.19, 48.68], [-5.44, 4.12, 48.76], [-0.48, -0.25, 46.94], [-0.48, 4.07, 46.94], [-2.98, 4.07, 45.15], [-6.72, 1.91, 45.15], [-1.73, 6.24, 43.37], [-5.47, 4.07, 43.37], [-0.48, -0.25, 41.58], [-0.48, 4.07, 41.58], [-2.98, 4.07, 39.79], [-6.72, 1.91, 39.79], [-1.73, 6.24, 38.01], [-5.47, 4.07, 38.01], [-0.48, -0.25, 36.22], [-0.48, 4.07, 36.22], [-3.0, 4.06, 34.57], [-6.68, 1.97, 34.56], [-1.79, 6.26, 32.76], [-5.36, 4.18, 32.47], [-0.49, 8.36, 31.18], [-0.31, 3.19, 30.31], [-0.33, 5.95, 29.34]], "largest_force_eV_per_A": 0.051}, "notes_on_the_results": {"warnings": ["The slab of Fe₂O₃ carries a field, by which its levels are put 0.21 eV lower at the interface than in its middle. The values are less sure for that.", "PbSe's bare levels, and so the dipole, are those of its partly filled plane, and may be far from a real surface's. So may the line-up, where the crystals hardly bond.", "Spin–orbit coupling may close or invert PbSe's gap, so its edges may be out by a few tenths of an eV.", "In r²SCAN's narrower gaps the two crystals' bands overlap, so charge that passes between them may make the offsets too small.", "The joined cell has rearranged, moving an atom of Fe in Fe₂O₃ by 1.4 Å and an atom of Pb in PbSe by 1.4 Å, and another search could end elsewhere.", "The comparison with measurements had no search of the whole zone, and took every spin–orbit shift from r²SCAN, so it doesn't test how the edges of PbSe are found here."]}, "run_times": ["structure search with the learned potential PET-MAD and D3 (206 atoms): 397 s on 16 vCPUs (Intel Xeon).", "r²SCAN+rVV10 potentials and edges of a bulk crystal in our DFT code, 2 runs (2 to 10 atoms): 4 to 8 s each on 16 vCPUs (AMD EPYC).", "HSE06 band edges of a bulk crystal in our DFT code, 2 runs (2 to 10 atoms): 6 to 16 s each on 16 vCPUs (AMD EPYC).", "r²SCAN+rVV10 relaxation of a slab in our DFT code, 3 runs (56 to 206 atoms): 70 to 1,668 s each on 16 vCPUs (AMD EPYC, Intel Xeon).", "r²SCAN+rVV10 single point of a slab in our DFT code, 3 runs (56 to 206 atoms): 42 to 695 s each on 16 vCPUs (AMD EPYC, Intel Xeon).", "HSE06 band edges of Fe₂O₃, at listed points and over the zone, in our DFT code (10 atoms): 29 s on 16 vCPUs (AMD EPYC).", "HSE06 band edges of PbSe, at listed points and over the zone, in our DFT code (2 atoms): 9 s on 16 vCPUs (Intel Xeon).", "HSE06 band edges of PbSe over the zone, without and with spin–orbit coupling, each started from r²SCAN, in our DFT code (2 atoms): 41 s on 16 vCPUs (Intel Xeon)."]}